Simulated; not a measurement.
{"formula": "PbCmV2O8", "space_group": "I-4m2", "property": "magnetic ground state among collinear orders", "method": {"name": "r²SCAN", "program": "dft", "known_error": "On compounds of Ce, Yb and the actinides in our tests, it told rightly whether a magnet has a net moment or is an antiferromagnet in 29 of 41, and gave moments to 30 of 43 that have no magnetic order."}, "notes": ["The moments are spins alone, and a site's is that within a sphere whose radius is about 0.4 of its atom's shortest bond.", "A label such as O2 counts that element's sites, in the structure's order.", "The values with spin–orbit coupling rest on a further run, with no atom moved and the spins started along c. All the others leave it out.", "Nearly all the compounds of Cm from which the hull is built are copies of like elements' compounds, so a missing competing phase is likelier than usual.", "Without a U, r²SCAN can turn an insulating oxide or halide with moments into a metal.", "r²SCAN can choose the wrong magnetic order in a metal."], "caution": "Some of these results are doubtful; see the notes after them.", "structure": {"cell": {"a": 7.283, "c": 6.436}, "sites": [["Pb", "2a", 0, 0, 0], ["Cm", "2c", 0, 0.5, 0.25], ["V", "2b", 0, 0, 0.5], ["V", "2d", 0, 0.5, 0.75], ["O", "8i", 0.1842, 0, 0.6657], ["O", "8i", 0.3214, 0, 0.0768]], "relaxed_in": "r²SCAN", "starting_structure": "a guess, made by putting other elements into another crystal's structure, with its cell estimated from like compounds, by learned potentials and a fit to DFT's volumes"}, "values": {"magnetic_order": "ferromagnetic", "kind_of_order_is_decided_in_this_method": true, "net_moment_μB_per_formula_unit": 6.11, "magnetisation_T": 0.42, "site_moments_μB": {"Pb": -0.14, "Cm": 6.33, "O2": -0.08}, "spin_polarisation_at_fermi_level_percent": -26, "with_spin_orbit": {"sizes_of_spin_moments_μB": {"Cm": 6.09}, "net_spin_moment_μB_per_formula_unit": 5.89}, "without_it_on_the_same_k_points": {"sizes_of_spin_moments_μB": {"Cm": 6.33}, "net_spin_moment_μB_per_formula_unit": 6.14}, "list_of_orders": [{"order": "parallel spins", "energy_meV_per_magnetic_atom": 0}, {"order": "spins opposed in half of the Cm–Cm pairs at 6.07 Å, all at 6.44 Å and half at 7.28 Å", "energy_meV_per_magnetic_atom": 23}, {"order": "spins opposed in half of the Cm–Cm pairs at 6.07 Å, all at 6.44 Å and none at 7.28 Å", "energy_meV_per_magnetic_atom": 30}, {"order": "spins opposed in half of the Cm–Cm pairs at 6.07 Å, all at 6.44 Å and all at 7.28 Å", "energy_meV_per_magnetic_atom": 51}, {"order": "spins opposed in all of the Cm–Cm pairs at 6.07 Å, none at 6.44 Å and none at 7.28 Å", "energy_meV_per_magnetic_atom": 54}]}, "ground_state": {"method": "r²SCAN", "program": "dft", "energy_above_hull_meV_per_atom": 75}, "notes_on_the_results": {"notes": ["By their coarse meshes of k-points, the list's energies can be several meV off.", "The polarisation is averaged over about 0.1 eV, and is negative since it favours the minority spin.", "This is the lowest state found from 11 collinear starts. The list's distances and energies, per Cm, are from rougher runs with fewer k-points, on the structure relaxed from parallel spins. With the two compared states relaxed and with the full k-points, the best other state lies 19.8 meV per Cm higher. The list leaves out further states, from +52 up.", "The ground state's Fermi level lies about 0.5 eV below a gap of about 2.2 eV, with 1 hole between them for every 12 atoms. It isn't a half-metal: the minority spin has a gap of 2.63 eV, but the Fermi level lies 0.07 eV below it.", "Spin–orbit coupling takes the ground state's density of states at the Fermi level from 0.14 to 0.34 per eV per atom."]}}